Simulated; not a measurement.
{"material": "Pm-3m LaMg(100) on P-4m2 CdZnTe₂(001) [zincblende (100)]", "family": "metals on semiconductors and insulators", "design": {"substrate": "CdZnTe2", "film": "LaMg", "fit": 1}, "method": "One abrupt interface between two stoichiometric slabs in vacuum, at 0 K, with the film strained to the substrate. Indices are on the axes of each space group's standard setting. Each crystal was relaxed beforehand in r²SCAN+rVV10 in VASP. The learned potential PET-MAD ranked its faces and endings, and with D3 chose the arrangement, and but for magnetic metals and some other magnets set the film's thinning and inner displacements and each slab's far face, which DFT holds as they are. r²SCAN+rVV10 in our DFT code (PAW, 480 eV, dipole correction) relaxed up to 6 Å on each side of the interface, and the same atoms of each slab alone, for up to three pairs of endings. The values are those of the pair with the highest work of separation less the cost of its two cuts, which is the potential's less what the bare slabs gain in DFT. Band edges are those of the unstrained bulk crystals in HSE06, plus any spin–orbit shift from r²SCAN in VASP, lined up by the atoms' potentials in each slab's middle, and followed to the interface along any field there.", "check_against_measurements": {"summary": "The barriers were compared with published measurements on 249 pairs, whatever face was measured and with a pair's two barriers related by its measured gap, and were 0.45 eV off for electrons and 0.53 for holes (root mean square), with the largest misses on wide gaps. Their differences between two substrates under one metal beat predicting none, though for electrons only narrowly without the gaps of over 5 eV, but those between two metals on one substrate didn't: they were 0.44 eV off against 0.38, though 70% of those measured at 0.2 eV or more had the right sign. The works were compared with those of 62 pairs, mostly from liquid drops on ceramics or glass and then raised by 28% (the median by which the solid metals' calculated surface energies exceed their liquids' measured surface tensions), and were 0.76 J/m² too high on average, most of all on nitrides, SiC and diamond, and their differences were worse than predicting none (1.04 against 0.54 J/m²). The dipole is unchecked. Where two metals' barriers were calculated to differ by 0.65 eV or more, the measured difference was typically a third of that, so a ranking of metals is the calculation's, and may not hold in real contacts. The 25 electron barriers that were calculated at 0.6 eV or less, with 1.5 eV or more for holes, were 0.5 eV too low on average. About a fifth of the library was added after this comparison: most of its magnets, ordered alloys and semimetals, every crystal of over 24 atoms, and those with Pr, Nd or a noble gas. Eleven electron barriers with those metals, seven of them Cr's, were then 0.77 eV off, or 0.43 without Cr on BN, which was 2.2 eV too low. Three more were stopped unfinished.", "properties": {"electron barrier": {"bar": "missed, with an error in a change of substrate of 0.63 eV, against a bar of 0.40 and 1.31 for predicting no change", "least_change_taken_as_resolved": "0.65 eV"}, "hole barrier": {"bar": "missed, with an error in a change of substrate of 0.80 eV, against a bar of 0.40 and 1.71 for predicting no change", "least_change_taken_as_resolved": "0.8 eV"}}, "failed": {"a barrier's change between two metals on one substrate": "an error of 0.44 eV, against a bar of 0.40 and 0.38 for predicting no change", "work of separation": "an error in a change of 1.04 J/m², against a bar of 0.45 and 0.54 for predicting no change"}}, "warnings": ["Under this face, CdZnTe₂'s ordered cell has planes with unlike shares of Cd and Zn, where a random alloy's are alike. So its bare levels and the values belong to this ordering and ending, and needn't be the alloy's.", "CdZnTe₂ is a small ordered cell, which stands for a crystal whose mixed atoms are usually disordered. Its gap and band edges may differ from a random one's by a few tenths of an eV.", "Nothing tests how far the two crystals would react in time, or whether this interface could be grown. Other faces, endings or oxygen contents can give very different values."], "caution": "Some of these results are doubtful; see the notes after them.", "substrate": {"formula": "CdZnTe2", "space_group": "P-4m2", "lattice_lengths_A": [4.431, 4.431, 6.381], "face": "(001)", "cells_in_the_ending": 2, "outer_planes_before_relaxing": "Zn, Te₂ at 1.5 Å", "on_the_relaxed_bare_face": "each element's outermost atom lies at a depth of 0.0 Å for Zn, 0.0 Å for Te and 1.8 Å for Cd", "hse06_gap_eV": 1.53, "r2scan_rvv10_gap_without_spin_orbit_coupling_eV": 1.36, "spin_orbit_coupling_included": true, "bare_ionisation_energy_eV": 5.2, "bare_electron_affinity_eV": 3.67}, "film": {"formula": "LaMg", "space_group": "Pm-3m", "lattice_lengths_A": [3.963, 3.963, 3.963], "face": "(100)", "cells_in_the_ending": 1, "outer_planes_before_relaxing": "La, Mg at 2.0 Å", "on_the_relaxed_bare_face": "each element's outermost atom lies at a depth of 0.0 Å for La and 1.8 Å for Mg", "note": "The lattice lengths are the unstrained crystal's, and the bare levels the strained film's.", "bare_work_function_eV": 2.52}, "fit": "5 cells of LaMg(100) on 4 of CdZnTe₂(001), with [02-1] along [010], in 78.5 Å² and 94 atoms; the film is strained by +0.0% and +0.0% in the plane and +0.0% along its normal", "values": {"electron_barrier_eV": 0.71, "hole_barrier_eV": 0.82, "work_of_separation_J_per_m2": 1.96, "shortest_distance_across_A": 2.96, "interface_dipole_eV": -1.85}, "standard_errors": {}, "definitions": {"electron_barrier_eV": "The substrate's conduction edge less the Fermi level.", "hole_barrier_eV": "The Fermi level less the substrate's valence edge.", "work_of_separation_J_per_m2": "The energy to part the interface into two relaxed slabs, with the film still strained.", "shortest_distance_across_A": "The shortest distance between an atom of the substrate and one of the film.", "interface_dipole_eV": "How far joining raises the film's levels against the substrate's, from where a common vacuum level puts them."}, "search": ["the learned potential PET-MAD, with D3's dispersion, relaxed 32 placings of 2 pairs of endings, and has a work of separation of 1.93 J/m² for this one", "CdZnTe₂(001) is made neutral by a partly filled outer plane, and ends, before relaxing and in 2 cells of its face, in Zn, Te₂ at 1.5 Å", "LaMg ends, before relaxing and in one cell of its face, in La, Mg at 2.0 Å", "CdZnTe₂'s indices are on its ordered cell's axes, and its (001) is the (100) face of its parent zincblende"], "other_endings": ["in the same DFT with LaMg ending in Mg, La at 2.0 Å, which ranks 0.91 J/m² behind: electron barrier 0.29 eV, hole barrier 1.24 eV, dipole −0.43 eV and work of separation 1.04 J/m², with a bare work function of 3.52 eV for LaMg and Mg–Zn nearest across (its joined cell's furthest atom, of Zn, moved 1.33 Å; less sure, for a rearranged joined cell, a rearranged bare slab and a slab that may have changed form)"], "bonding": "shortest distance across 2.96 Å (La–Zn, the film's atom first); contacts within 1.17 times their covalent radii and 0.7 Å of both atoms' shortest: La–Zn 10.2 per nm² at 2.96–3.22 Å, La–Te 17.8 per nm² at 3.08–3.38 Å, Mg–Te 1.3 per nm² at 3.11 Å, La–Cd 2.5 per nm² at 3.52 Å", "structure": {"cell_A": [[0.0, 8.861, 0.0], [-8.861, 0.0, 0.0], [0.0, 0.0, 48.0]], "symbols": "Zn Te Te Cd Cd Te Te Zn Zn Te Te Cd Cd Te Te Zn Zn Te Te Cd Cd Te Te Zn Zn Te Te Cd Cd Te Te Zn Zn Te Te Cd Cd Te Te Zn Zn Te Te Cd Cd Te Te Zn Zn Te Te Cd Cd Te Te Zn Zn Te Te Cd Cd Te Te Zn Mg La Mg La Mg La Mg La Mg La Mg La Mg La Mg La Mg La Mg La Mg La Mg La Mg La Mg La Mg La", "substrate_atoms": 64, "positions_from_the_learned_potential_A": [[-6.64, 2.22, 6.76], [-6.64, 4.67, 6.76], [-2.21, 4.21, 6.76], [-8.85, 8.86, 8.54], [-8.85, 4.43, 8.55], [-0.01, 6.64, 10.29], [-8.85, 2.21, 10.29], [-6.65, 2.22, 11.74], [-6.65, 6.65, 11.74], [-6.65, 4.43, 13.2], [-2.22, 4.43, 13.2], [0.0, 0.0, 14.93], [0.0, 4.43, 14.93], [0.0, 6.65, 16.65], [0.0, 2.22, 16.65], [-6.65, 2.22, 18.12], [-6.65, 6.65, 18.12], [-6.65, 4.43, 19.58], [-2.22, 4.43, 19.58], [0.0, 0.0, 21.31], [0.0, 4.43, 21.31], [0.0, 6.65, 23.04], [0.0, 2.22, 23.04], [-6.65, 2.22, 24.5], [-6.65, 6.65, 24.5], [-6.56, 4.44, 25.94], [-2.26, 4.48, 26.04], [-8.86, 0.04, 27.36], [-8.79, 4.56, 27.58], [-7.74, 6.95, 29.25], [-0.31, 2.16, 29.34], [-5.67, 3.86, 30.12], [-2.21, 6.65, 6.76], [-2.21, 0.24, 6.76], [-6.64, 8.64, 6.76], [-4.42, 4.43, 8.54], [-4.42, 8.86, 8.55], [-4.44, 2.21, 10.29], [-4.42, 6.64, 10.29], [-2.22, 6.65, 11.74], [-2.22, 2.22, 11.74], [-2.22, 0.0, 13.2], [-6.65, 0.0, 13.2], [-4.43, 4.43, 14.93], [-4.43, 0.0, 14.93], [-4.43, 2.22, 16.65], [-4.43, 6.65, 16.65], [-2.22, 6.65, 18.12], [-2.22, 2.22, 18.12], [-2.22, 0.0, 19.58], [-6.65, 0.0, 19.58], [-4.43, 4.43, 21.31], [-4.43, 0.0, 21.31], [-4.43, 2.22, 23.04], [-4.43, 6.65, 23.04], [-2.22, 6.65, 24.5], [-2.22, 2.22, 24.5], [-2.37, 8.83, 25.98], [-6.52, 8.85, 25.9], [-4.45, 5.09, 27.87], [-4.55, 7.91, 27.84], [-4.53, 2.1, 28.57], [-2.22, 5.6, 30.36], [-3.69, 0.12, 30.17], [-0.35, 2.02, 41.24], [-3.01, 2.9, 39.27], [-0.36, 2.02, 37.28], [-3.0, 2.89, 35.3], [-0.23, 1.93, 33.52], [-2.93, 2.75, 31.4], [-5.67, 3.79, 41.24], [-8.33, 4.68, 39.27], [-5.67, 3.79, 37.28], [-8.36, 4.69, 35.33], [-5.62, 3.78, 33.19], [-8.35, 4.55, 31.43], [-7.44, 7.33, 41.24], [-1.24, 8.22, 39.27], [-7.44, 7.34, 37.28], [-1.28, 8.22, 35.36], [-7.44, 7.39, 33.48], [-0.95, 8.31, 31.26], [-3.9, 0.24, 41.24], [-6.56, 1.13, 39.27], [-3.9, 0.25, 37.28], [-6.45, 1.17, 35.27], [-3.89, 0.09, 33.18], [-6.58, 1.05, 31.0], [-2.12, 5.56, 41.24], [-4.79, 6.45, 39.27], [-2.13, 5.57, 37.28], [-4.83, 6.42, 35.34], [-2.25, 5.66, 33.32], [-5.08, 6.56, 31.03]], "relaxed_positions_A": [[-6.64, 2.22, 6.76], [-6.64, 4.67, 6.76], [-2.21, 4.21, 6.76], [-8.85, 8.86, 8.54], [-8.85, 4.43, 8.55], [-0.01, 6.64, 10.29], [-8.85, 2.21, 10.29], [-6.65, 2.22, 11.74], [-6.65, 6.65, 11.74], [-6.65, 4.43, 13.2], [-2.22, 4.43, 13.2], [0.0, 0.0, 14.93], [0.0, 4.43, 14.93], [0.0, 6.65, 16.65], [0.0, 2.22, 16.65], [-6.65, 2.22, 18.12], [-6.65, 6.65, 18.12], [-6.65, 4.43, 19.58], [-2.22, 4.43, 19.58], [0.0, 0.0, 21.31], [0.0, 4.43, 21.31], [0.0, 6.65, 23.04], [0.0, 2.22, 23.04], [-6.65, 2.22, 24.5], [-6.65, 6.65, 24.5], [-6.62, 4.44, 25.98], [-2.34, 4.47, 26.0], [-8.83, -0.01, 27.42], [-8.91, 4.48, 27.59], [-7.6, 7.12, 29.5], [-0.34, 2.12, 29.43], [-5.71, 3.9, 30.03], [-2.21, 6.65, 6.76], [-2.21, 0.24, 6.76], [-6.64, 8.64, 6.76], [-4.42, 4.43, 8.54], [-4.42, 8.86, 8.55], [-4.44, 2.21, 10.29], [-4.42, 6.64, 10.29], [-2.22, 6.65, 11.74], [-2.22, 2.22, 11.74], [-2.22, 0.0, 13.2], [-6.65, 0.0, 13.2], [-4.43, 4.43, 14.93], [-4.43, 0.0, 14.93], [-4.43, 2.22, 16.65], [-4.43, 6.65, 16.65], [-2.22, 6.65, 18.12], [-2.22, 2.22, 18.12], [-2.22, 0.0, 19.58], [-6.65, 0.0, 19.58], [-4.43, 4.43, 21.31], [-4.43, 0.0, 21.31], [-4.43, 2.22, 23.04], [-4.43, 6.65, 23.04], [-2.22, 6.65, 24.5], [-2.22, 2.22, 24.5], [-2.34, 8.82, 26.0], [-6.52, 8.84, 25.91], [-4.48, 5.1, 27.91], [-4.55, 7.89, 27.86], [-4.57, 2.11, 28.51], [-2.05, 5.63, 30.18], [-3.62, 0.19, 30.07], [-0.3, 2.01, 41.21], [-2.97, 2.9, 39.23], [-0.31, 2.01, 37.25], [-2.95, 2.89, 35.25], [-0.24, 1.99, 33.52], [-2.96, 2.86, 31.34], [-5.62, 3.78, 41.21], [-8.28, 4.67, 39.23], [-5.62, 3.78, 37.25], [-8.32, 4.7, 35.31], [-5.61, 3.79, 33.25], [-8.29, 4.58, 31.41], [-7.39, 7.32, 41.21], [-1.19, 8.21, 39.23], [-7.4, 7.33, 37.25], [-1.25, 8.22, 35.32], [-7.36, 7.37, 33.49], [-1.04, 8.31, 31.37], [-3.85, 0.24, 41.21], [-6.51, 1.12, 39.23], [-3.85, 0.24, 37.25], [-6.45, 1.17, 35.24], [-3.88, 0.16, 33.25], [-6.51, 1.04, 30.94], [-2.08, 5.55, 41.21], [-4.74, 6.44, 39.23], [-2.08, 5.56, 37.25], [-4.74, 6.39, 35.27], [-2.15, 5.62, 33.29], [-4.86, 6.53, 31.1]], "largest_force_eV_per_A": 0.046}, "notes_on_the_results": {"known_limit": "Against measurements of liquid metals on crystals with a gap, this method's works of separation did worse than predicting no change. They are those of ideal, clean faces, and can be many times the measured ones, above all on diamond, SiC and nitrides. ", "warnings": ["CdZnTe₂'s bare levels, and so the dipole, are those of its partly filled plane, and may be far from a real surface's. So may the line-up, where the crystals hardly bond.", "The joined cell has rearranged, moving an atom of Zn in CdZnTe₂ by 3.0 Å, and another search could end elsewhere.", "The crystals have begun to react or mix, and the values include that. These atoms have lost at least half of their shortest bonds to their own crystal, and are bonded to the other: 1 Te of CdZnTe₂ (from Cd to La), 2 Zn of CdZnTe₂ (from Te to La) and 1 Te of CdZnTe₂ (from Zn to La).", "Alone, the slab of CdZnTe₂ has rearranged, moving an atom of Zn by 1.4 Å. Its bare levels are that slab's, and the work is measured against it."]}, "run_times": ["structure search with the learned potential PET-MAD and D3 (94 atoms): 263 s on 16 vCPUs (AMD EPYC).", "r²SCAN+rVV10 potentials and edges of a bulk crystal in our DFT code (4 atoms): 5 s on 16 vCPUs (AMD EPYC).", "HSE06 band edges of a bulk crystal in our DFT code (4 atoms): 8 s on 16 vCPUs (AMD EPYC).", "r²SCAN+rVV10 relaxation of a slab in our DFT code, 2 runs (64 to 94 atoms): 123 to 347 s each on 16 vCPUs (Intel Xeon).", "r²SCAN+rVV10 single point of a slab in our DFT code, 2 runs (64 to 94 atoms): 235 to 466 s each on 16 vCPUs (Intel Xeon).", "r²SCAN+rVV10 relaxation of a slab in our DFT code, 2 runs (30 atoms): 124 to 163 s each on 16 vCPUs (Intel Xeon).", "r²SCAN+rVV10 single point of a slab in our DFT code, 3 runs (30 to 94 atoms): 166 to 1,595 s each on 16 vCPUs (Intel Xeon).", "r²SCAN+rVV10 relaxation of a slab in our DFT code (94 atoms): 1,408 s on 16 vCPUs (Intel Xeon)."]}